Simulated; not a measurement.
{"series": "Paramagnetic pairs with O on a site of N in bulk hexagonal BN, at the charge 0", "what_changes": "its partner (a small v is a vacancy)", "about": "These values are gathered from the members' own records, and the series may have further members that aren't given here. A pair of members is compared in the methods that have both. The methods disagree on it if two put it in opposite orders, each by more than any stated margin, and it's otherwise too close to tell if one is within that margin. Signs are counted likewise. A percentage is null where the mean size is within the margin. Agreement between methods doesn't show that they're right.", "quantities": [{"quantity": "the principal hyperfine coupling of ¹¹B, for the shell and along the axis where it's largest in HSE06, in MHz", "methods_and_checks": ["These are calculated by DFT in VASP, in HSE06, a dielectric-dependent PBE0, r²SCAN and PBEsol, all at HSE06's static structure, with no spin–orbit coupling. Even in the hybrids, a small isotropic part can be off by tens of per cent or more for that reason, as each record's tests on radicals show. Each cell has one k-point. For the same spin density a coupling goes as 1/S. Against measured couplings, HSE06's median error in size was 7% for nuclei other than transition-metal guests' own, which passed our check, and 39% for those, which missed it: d³ and d⁵ ions were too small, and the d⁷ and d⁸ ions of Co, Ni and Cu too large."], "members": [{"member": "Al_B, S = 1/2", "HSE06": 60.1, "DD-PBE0": 60.0, "r²SCAN": 76.5, "PBEsol": 54.1}, {"member": "B_N, S = 1/2", "HSE06": 79.3, "DD-PBE0": 79.1, "r²SCAN": 98.0, "PBEsol": 78.1}, {"member": "N_B, S = 1/2", "HSE06": 18.3, "DD-PBE0": 18.3, "r²SCAN": 20.3, "PBEsol": 18.0}, {"member": "v_B, S = 1", "HSE06": -11.7, "DD-PBE0": -11.7, "r²SCAN": -15.0, "PBEsol": -10.3}], "agreement": {"margin": 1.0, "all methods": {"on_each_member's_sign": {"agree": 4, "disagree": 0}, "on_each_pair's_order": {"agree": 6, "disagree": 0}}, "DD-PBE0 against HSE06": {"on_each_member's_sign": {"agree": 4, "disagree": 0}, "on_each_pair's_order": {"agree": 6, "disagree": 0}, "mean_difference": -0.075, "mean_absolute_difference_as_percent_of_the_mean_size": 0.2, "mean_absolute_difference_in_changes_between_members_as_percent_of_their_mean_size": 0.2}, "r²SCAN against HSE06": {"on_each_member's_sign": {"agree": 4, "disagree": 0}, "on_each_pair's_order": {"agree": 6, "disagree": 0}, "mean_difference": 8.45, "mean_absolute_difference_as_percent_of_the_mean_size": 23.8, "mean_absolute_difference_in_changes_between_members_as_percent_of_their_mean_size": 25.5}, "PBEsol against HSE06": {"on_each_member's_sign": {"agree": 4, "disagree": 0}, "on_each_pair's_order": {"agree": 6, "disagree": 0}, "mean_difference": -1.53, "mean_absolute_difference_as_percent_of_the_mean_size": 5.3, "mean_absolute_difference_in_changes_between_members_as_percent_of_their_mean_size": 7.3}}}, {"quantity": "the principal hyperfine coupling of ¹⁴N, for the shell and along the axis where it's largest in HSE06, in MHz", "methods_and_checks": ["These are calculated by DFT in VASP, in HSE06, a dielectric-dependent PBE0, r²SCAN and PBEsol, all at HSE06's static structure, with no spin–orbit coupling. Even in the hybrids, a small isotropic part can be off by tens of per cent or more for that reason, as each record's tests on radicals show. Each cell has one k-point. For the same spin density a coupling goes as 1/S. Against measured couplings, HSE06's median error in size was 7% for nuclei other than transition-metal guests' own, which passed our check, and 39% for those, which missed it: d³ and d⁵ ions were too small, and the d⁷ and d⁸ ions of Co, Ni and Cu too large."], "members": [{"member": "Al_B, S = 1/2", "HSE06": 39.7, "DD-PBE0": 39.9, "r²SCAN": 43.5, "PBEsol": 34.9}, {"member": "B_N, S = 1/2", "HSE06": 6.13, "DD-PBE0": 6.17, "r²SCAN": 7.03, "PBEsol": 5.65}, {"member": "N_B, S = 1/2", "HSE06": 124.0, "DD-PBE0": 125.0, "r²SCAN": 146.0, "PBEsol": 95.2}, {"member": "v_B, S = 1", "HSE06": 79.2, "DD-PBE0": 79.4, "r²SCAN": 89.9, "PBEsol": 69.1}], "agreement": {"margin": 1.0, "all methods": {"on_each_member's_sign": {"agree": 4, "disagree": 0}, "on_each_pair's_order": {"agree": 6, "disagree": 0}}, "DD-PBE0 against HSE06": {"on_each_member's_sign": {"agree": 4, "disagree": 0}, "on_each_pair's_order": {"agree": 6, "disagree": 0}, "mean_difference": 0.36, "mean_absolute_difference_as_percent_of_the_mean_size": 0.6, "mean_absolute_difference_in_changes_between_members_as_percent_of_their_mean_size": 0.7}, "r²SCAN against HSE06": {"on_each_member's_sign": {"agree": 4, "disagree": 0}, "on_each_pair's_order": {"agree": 6, "disagree": 0}, "mean_difference": 9.35, "mean_absolute_difference_as_percent_of_the_mean_size": 15.0, "mean_absolute_difference_in_changes_between_members_as_percent_of_their_mean_size": 17.9}, "PBEsol against HSE06": {"on_each_member's_sign": {"agree": 4, "disagree": 0}, "on_each_pair's_order": {"agree": 6, "disagree": 0}, "mean_difference": -11.0, "mean_absolute_difference_as_percent_of_the_mean_size": 17.7, "mean_absolute_difference_in_changes_between_members_as_percent_of_their_mean_size": 23.0}}}]}